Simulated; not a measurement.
{"series": "Adsorption of InCl3 on bare oxides", "what_changes": "the oxide", "about": "These values are gathered from the members' own records, and the series may have further members that aren't given here. A pair of members is compared in the methods that have both. The methods disagree on it if two put it in opposite orders, each by more than any stated margin, and it's otherwise too close to tell if one is within that margin. Signs are counted likewise. A percentage is null where the mean size is within the margin. Agreement between methods doesn't show that they're right.", "quantities": [{"quantity": "adsorption energy, in eV", "methods_and_checks": ["Plane-wave PAW DFT, with one adsorbate in a periodic slab's cell. A learned potential proposed the poses, r²SCAN+rVV10 relaxed the best, and the other functionals took its lowest structure, which they relaxed again on metals and left as it was elsewhere, so another form may be lower in them. Each value is for the lowest structure found in which the adsorbate stays whole, counted from the clean slab and the free adsorbate, and is negative for binding. A member that reacted in every start, or in effect in its lowest structure, is missing. Reactions weren't searched for and no barrier was calculated, so a member with no remark on a lower product may be only metastable too. Members can also differ in their cell, as each one's coverage shows, and unlike surfaces in their slab's thickness and in how fully they're ended."], "members": [{"member": "bare α-Al₂O₃(0001)", "note": "0.7 per nm²; Cl bonded to the surface's Al at 2.30 Å; counted from the monomer, though its vapour can be largely dimers; its class is unchecked against measurements", "r²SCAN+rVV10": -5.04, "rev-vdW-DF2": -4.47, "RPBE-D3": -4.17, "HSE06-D3": -5.05, "ωB97M-V": -4.9}, {"member": "bare anatase TiO₂(101)", "note": "0.9 per nm²; In bonded to the surface's O at 2.09 Å; counted from the monomer, though its vapour can be largely dimers; its class is unchecked against measurements", "r²SCAN+rVV10": -2.26, "rev-vdW-DF2": -1.84, "RPBE-D3": -1.75, "HSE06-D3": -2.38, "ωB97M-V": -2.26}, {"member": "bare wurtzite ZnO(10-10)", "note": "0.7 per nm²; In bonded to the surface's O at 2.15 Å; counted from the monomer, though its vapour can be largely dimers; its class is unchecked against measurements", "r²SCAN+rVV10": -3.62, "rev-vdW-DF2": -3.03, "RPBE-D3": -3.07, "HSE06-D3": -3.6, "ωB97M-V": -3.6}, {"member": "bare β-Ga₂O₃(010)", "note": "0.7 per nm²; In bonded to the surface's O at 2.05 Å, with 1 In–Cl bond much stretched, with 1 Ga–O bond of the slab opened; counted from a metastable form of the clean slab; counted from the monomer, though its vapour can be largely dimers; its class is unchecked against measurements; its own record has a doubt", "r²SCAN+rVV10": -3.86, "rev-vdW-DF2": -3.27, "RPBE-D3": -2.93, "HSE06-D3": -3.88, "ωB97M-V": -3.83}, {"member": "bare monoclinic ZrO₂(-111)", "note": "0.8 per nm²; In bonded to the surface's O at 2.04 Å; counted from the monomer, though its vapour can be largely dimers; its class is unchecked against measurements", "r²SCAN+rVV10": -2.98, "rev-vdW-DF2": -2.49, "RPBE-D3": -2.24, "HSE06-D3": -3.12, "ωB97M-V": -3.08}, {"member": "bare bixbyite In₂O₃(111)", "note": "0.6 per nm²; In bonded to the surface's O at 2.07 Å; counted from the monomer, though its vapour can be largely dimers; its class is unchecked against measurements", "r²SCAN+rVV10": -2.79, "rev-vdW-DF2": -2.31, "RPBE-D3": -2.15, "HSE06-D3": -2.88, "ωB97M-V": -2.84}, {"member": "bare monoclinic HfO₂(-111)", "note": "0.8 per nm²; Cl bonded to the surface's Hf at 2.70 Å; counted from the monomer, though its vapour can be largely dimers; its class is unchecked against measurements", "r²SCAN+rVV10": -3.06, "rev-vdW-DF2": -2.54, "RPBE-D3": -2.25, "HSE06-D3": -3.16, "ωB97M-V": -3.15}], "agreement": {"margin": 0.05, "all methods": {"on_each_member's_sign": {"agree": 7, "disagree": 0}, "on_each_pair's_order": {"agree": 19, "disagree": 1, "too_close_to_tell": 1}}, "rev-vdW-DF2 against r²SCAN+rVV10": {"on_each_member's_sign": {"agree": 7, "disagree": 0}, "on_each_pair's_order": {"agree": 20, "disagree": 0, "too_close_to_tell": 1}, "mean_difference": 0.523, "mean_absolute_difference_as_percent_of_the_mean_size": 15.5, "mean_absolute_difference_in_changes_between_members_as_percent_of_their_mean_size": 7.3}, "RPBE-D3 against r²SCAN+rVV10": {"on_each_member's_sign": {"agree": 7, "disagree": 0}, "on_each_pair's_order": {"agree": 19, "disagree": 1, "too_close_to_tell": 1}, "mean_difference": 0.721, "mean_absolute_difference_as_percent_of_the_mean_size": 21.4, "mean_absolute_difference_in_changes_between_members_as_percent_of_their_mean_size": 18.6}, "HSE06-D3 against r²SCAN+rVV10": {"on_each_member's_sign": {"agree": 7, "disagree": 0}, "on_each_pair's_order": {"agree": 20, "disagree": 0, "too_close_to_tell": 1}, "mean_difference": -0.0657, "mean_absolute_difference_as_percent_of_the_mean_size": 2.1, "mean_absolute_difference_in_changes_between_members_as_percent_of_their_mean_size": 7.0}, "ωB97M-V against r²SCAN+rVV10": {"on_each_member's_sign": {"agree": 7, "disagree": 0}, "on_each_pair's_order": {"agree": 21, "disagree": 0}, "mean_difference": -0.00714, "mean_absolute_difference_as_percent_of_the_mean_size": 1.8, "mean_absolute_difference_in_changes_between_members_as_percent_of_their_mean_size": 9.3}}}]}